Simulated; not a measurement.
{"material": "P6₃/mmc Pt₂B(0001) on Fd-3m Si(111)", "family": "metals on semiconductors and insulators", "design": {"substrate": "Si", "film": "Pt2B", "fit": 1}, "method": "One abrupt interface between two stoichiometric slabs in vacuum, at 0 K, with the film strained to the substrate. Indices are on the axes of each space group's standard setting. Each crystal was relaxed beforehand in r²SCAN+rVV10 in VASP. The learned potential PET-MAD ranked its faces and endings, and with D3 chose the arrangement, and but for magnetic metals and some other magnets set the film's thinning and inner displacements and each slab's far face, which DFT holds as they are. r²SCAN+rVV10 in our DFT code (PAW, 480 eV, dipole correction) relaxed up to 6 Å on each side of the interface, and the same atoms of each slab alone, for up to three pairs of endings. The values are those of the pair with the highest work of separation less the cost of its two cuts, which is the potential's less what the bare slabs gain in DFT. Band edges are those of the unstrained bulk crystals in HSE06, plus any spin–orbit shift from r²SCAN in VASP, lined up by the atoms' potentials in each slab's middle, and followed to the interface along any field there.", "check_against_measurements": {"summary": "The barriers were compared with published measurements on 249 pairs, whatever face was measured and with a pair's two barriers related by its measured gap, and were 0.45 eV off for electrons and 0.53 for holes (root mean square), with the largest misses on wide gaps. Their differences between two substrates under one metal beat predicting none, though for electrons only narrowly without the gaps of over 5 eV, but those between two metals on one substrate didn't: they were 0.44 eV off against 0.38, though 70% of those measured at 0.2 eV or more had the right sign. The works were compared with those of 62 pairs, mostly from liquid drops on ceramics or glass and then raised by 28% (the median by which the solid metals' calculated surface energies exceed their liquids' measured surface tensions), and were 0.76 J/m² too high on average, most of all on nitrides, SiC and diamond, and their differences were worse than predicting none (1.04 against 0.54 J/m²). The dipole is unchecked. Where two metals' barriers were calculated to differ by 0.65 eV or more, the measured difference was typically a third of that, so a ranking of metals is the calculation's, and may not hold in real contacts. The 25 electron barriers that were calculated at 0.6 eV or less, with 1.5 eV or more for holes, were 0.5 eV too low on average. About a fifth of the library was added after this comparison: most of its magnets, ordered alloys and semimetals, every crystal of over 24 atoms, and those with Pr, Nd or a noble gas. Eleven electron barriers with those metals, seven of them Cr's, were then 0.77 eV off, or 0.43 without Cr on BN, which was 2.2 eV too low. Three more were stopped unfinished.", "properties": {"electron barrier": {"bar": "missed, with an error in a change of substrate of 0.63 eV, against a bar of 0.40 and 1.31 for predicting no change", "least_change_taken_as_resolved": "0.65 eV"}, "hole barrier": {"bar": "missed, with an error in a change of substrate of 0.80 eV, against a bar of 0.40 and 1.71 for predicting no change", "least_change_taken_as_resolved": "0.8 eV"}}, "failed": {"a barrier's change between two metals on one substrate": "an error of 0.44 eV, against a bar of 0.40 and 0.38 for predicting no change", "work of separation": "an error in a change of 1.04 J/m², against a bar of 0.45 and 0.54 for predicting no change"}}, "warnings": ["Nothing tests how far the two crystals would react in time, or whether this interface could be grown. Other faces, endings or oxygen contents can give very different values."], "caution": "Some of these results are doubtful; see the notes after them.", "substrate": {"formula": "Si", "space_group": "Fd-3m", "lattice_lengths_A": [5.431, 5.431, 5.431], "face": "(111)", "cells_in_the_ending": 1, "outer_planes_before_relaxing": "Si, Si at 0.8 Å", "hse06_gap_eV": 1.12, "r2scan_rvv10_gap_without_spin_orbit_coupling_eV": 0.72, "spin_orbit_coupling_included": false}, "film": {"formula": "Pt2B", "space_group": "P6_3/mmc", "lattice_lengths_A": [2.923, 2.923, 10.326], "face": "(0001)", "cells_in_the_ending": 1, "outer_planes_before_relaxing": "Pt, B at 1.4 Å, Pt at 2.8 Å", "on_the_relaxed_bare_face": "each element's outermost atom lies at a depth of 0.0 Å for Pt and 1.4 Å for B", "note": "The lattice lengths are the unstrained crystal's, and the bare levels the strained film's.", "bare_work_function_eV": 5.44}, "fit": "7 cells of Pt₂B(0001) on 4 of Si(111), with [1-540] along [10-1], in 51.1 Å² and 131 atoms; the film is strained by −0.7% and −0.7% in the plane and +0.9% along its normal", "values": {"electron_barrier_eV": 0.93, "hole_barrier_eV": 0.19, "shortest_distance_across_A": 2.37}, "standard_errors": {"electron_barrier_eV": 0.2, "hole_barrier_eV": 0.2}, "definitions": {"electron_barrier_eV": "The substrate's conduction edge less the Fermi level.", "hole_barrier_eV": "The Fermi level less the substrate's valence edge.", "shortest_distance_across_A": "The shortest distance between an atom of the substrate and one of the film.", "standard_errors": "Rough allowances for tied endings, a field in a slab, charge in r²SCAN's bands or a semimetal's gap on the k-mesh. They aren't statistical, and leave out the method's own error."}, "search": ["the learned potential PET-MAD, with D3's dispersion, relaxed 32 placings, and has a work of separation of 3.24 J/m² for this one", "Si ends, before relaxing and in one cell of its face, in Si, Si at 0.8 Å", "Pt₂B ends, before relaxing and in one cell of its face, in Pt, B at 1.4 Å, Pt at 2.8 Å", "the far face of Si, away from the interface, is capped with hydrogen, which the count of atoms includes"], "bonding": "shortest distance across 2.37 Å (Pt–Si, the film's atom first); contacts within 1.17 times their covalent radii and 0.7 Å of both atoms' shortest: Pt–Si 13.7 per nm² at 2.37–2.59 Å", "structure": {"cell_A": [[7.681, 0.0, 0.0], [-3.84, 6.652, 0.0], [0.0, 0.0, 53.76]], "symbols": "Si Si Si Si Si Si Si Si Si Si Si Si Si Si Si Si H Si Si Si Si Si Si Si Si Si Si Si Si Si Si Si Si H Si Si Si Si Si Si Si Si Si Si Si Si Si Si Si Si H Si Si Si Si Si Si Si Si Si Si Si Si Si Si Si Si H Pt B Pt Pt B Pt Pt B Pt Pt B Pt Pt B Pt Pt B Pt Pt B Pt Pt B Pt Pt B Pt Pt B Pt Pt B Pt Pt B Pt Pt B Pt Pt B Pt Pt B Pt Pt B Pt Pt B Pt Pt B Pt Pt B Pt Pt B Pt Pt B Pt", "substrate_atoms": 68, "positions_from_the_learned_potential_A": [[0.01, 0.0, 8.56], [1.93, 1.11, 9.32], [1.93, 1.11, 11.67], [0.01, 2.22, 12.45], [-0.0, 2.22, 14.79], [0.0, 0.0, 15.58], [0.0, 0.0, 17.93], [1.92, 1.11, 18.71], [1.92, 1.11, 21.06], [0.0, 2.22, 21.85], [0.0, 2.22, 24.2], [0.0, 0.0, 24.98], [3.84, 6.63, 27.34], [1.91, 1.1, 28.13], [1.91, 1.1, 30.5], [0.03, 2.28, 31.35], [0.01, 0.01, 7.07], [-1.91, 3.33, 8.56], [0.01, 4.44, 9.32], [0.01, 4.44, 11.67], [-1.91, 5.55, 12.45], [-1.92, 5.54, 14.79], [-1.92, 3.33, 15.58], [-1.92, 3.33, 17.93], [-0.0, 4.43, 18.71], [-0.0, 4.43, 21.06], [-1.92, 5.54, 21.85], [-1.92, 5.54, 24.2], [-1.92, 3.33, 24.98], [5.75, 3.32, 27.32], [-0.03, 4.44, 28.11], [-0.06, 4.47, 30.46], [-2.02, 5.54, 31.35], [-1.91, 3.33, 7.07], [3.85, 0.0, 8.56], [5.77, 1.11, 9.32], [5.77, 1.11, 11.67], [3.85, 2.22, 12.45], [3.84, 2.22, 14.79], [3.84, 0.0, 15.58], [3.84, 0.0, 17.93], [5.76, 1.11, 18.71], [5.76, 1.11, 21.06], [3.84, 2.22, 21.85], [3.84, 2.22, 24.2], [3.84, 0.0, 24.98], [3.84, 0.01, 27.34], [5.78, 1.12, 28.11], [5.81, 1.12, 30.47], [3.86, 2.14, 31.35], [3.85, 0.01, 7.07], [1.93, 3.33, 8.56], [3.85, 4.44, 9.32], [3.85, 4.44, 11.67], [1.93, 5.55, 12.45], [1.92, 5.54, 14.79], [1.92, 3.33, 15.58], [1.92, 3.33, 17.93], [3.84, 4.43, 18.71], [3.84, 4.43, 21.06], [1.92, 5.54, 21.85], [1.92, 5.54, 24.2], [1.92, 3.33, 24.98], [1.9, 3.32, 27.34], [3.83, 4.4, 28.11], [3.81, 4.36, 30.46], [1.9, 5.53, 31.19], [1.93, 3.33, 7.07], [3.53, 0.76, 46.69], [2.99, 2.35, 45.33], [3.54, 0.77, 43.87], [2.99, 2.35, 41.48], [3.54, 0.76, 40.08], [2.99, 2.35, 38.68], [3.53, 0.77, 36.32], [2.97, 2.38, 34.93], [3.58, 0.85, 33.52], [1.34, 2.66, 46.69], [0.79, 4.25, 45.33], [1.34, 2.67, 43.87], [0.79, 4.25, 41.48], [1.34, 2.67, 40.08], [0.79, 4.25, 38.68], [1.34, 2.66, 36.32], [0.79, 4.24, 34.93], [1.25, 2.66, 33.52], [-3.05, 6.46, 46.69], [0.25, 1.4, 45.33], [-3.05, 6.47, 43.87], [0.24, 1.4, 41.48], [-3.05, 6.47, 40.08], [0.24, 1.4, 38.68], [-3.04, 6.47, 36.32], [0.23, 1.37, 34.93], [-2.99, 6.39, 33.53], [-0.86, 4.56, 46.69], [-1.4, 6.15, 45.33], [-0.85, 4.57, 43.87], [-1.4, 6.15, 41.48], [-0.85, 4.57, 40.08], [-1.4, 6.15, 38.68], [-0.86, 4.55, 36.29], [-1.36, 6.15, 34.93], [-0.88, 4.63, 33.45], [6.28, 1.71, 46.69], [5.73, 3.3, 45.33], [6.28, 1.72, 43.87], [5.73, 3.3, 41.48], [6.28, 1.72, 40.08], [5.73, 3.3, 38.68], [6.27, 1.73, 36.28], [5.73, 3.3, 34.85], [6.35, 1.71, 33.45], [1.89, 5.51, 46.69], [5.18, 0.45, 45.33], [1.89, 5.52, 43.87], [5.18, 0.45, 41.48], [1.89, 5.52, 40.08], [5.18, 0.45, 38.68], [1.89, 5.52, 36.28], [5.18, 0.47, 34.93], [1.9, 5.52, 33.53], [4.08, 3.61, 46.69], [3.54, 5.2, 45.33], [4.09, 3.62, 43.87], [3.54, 5.2, 41.48], [4.08, 3.62, 40.08], [3.54, 5.2, 38.68], [4.1, 3.62, 36.29], [3.56, 5.2, 34.94], [4.04, 3.56, 33.45]], "relaxed_positions_A": [[0.01, 0.0, 8.56], [1.93, 1.11, 9.32], [1.93, 1.11, 11.67], [0.01, 2.22, 12.45], [0.0, 2.22, 14.79], [0.0, 0.0, 15.58], [0.0, 0.0, 17.93], [1.92, 1.11, 18.71], [1.92, 1.11, 21.06], [0.0, 2.22, 21.85], [0.0, 2.22, 24.2], [0.0, 0.0, 24.98], [3.84, 6.63, 27.34], [1.92, 1.1, 28.12], [1.91, 1.1, 30.48], [0.07, 2.3, 31.35], [0.01, 0.01, 7.07], [-1.91, 3.33, 8.56], [0.01, 4.44, 9.32], [0.01, 4.44, 11.67], [-1.91, 5.55, 12.45], [-1.92, 5.54, 14.79], [-1.92, 3.33, 15.58], [-1.92, 3.33, 17.93], [0.0, 4.43, 18.71], [0.0, 4.43, 21.06], [-1.92, 5.54, 21.85], [-1.92, 5.54, 24.2], [-1.92, 3.33, 24.98], [5.75, 3.32, 27.32], [-0.03, 4.45, 28.12], [-0.08, 4.49, 30.49], [-2.04, 5.56, 31.35], [-1.91, 3.33, 7.07], [3.85, 0.0, 8.56], [5.77, 1.11, 9.32], [5.77, 1.11, 11.67], [3.85, 2.22, 12.45], [3.84, 2.22, 14.79], [3.84, 0.0, 15.58], [3.84, 0.0, 17.93], [5.76, 1.11, 18.71], [5.76, 1.11, 21.06], [3.84, 2.22, 21.85], [3.84, 2.22, 24.2], [3.84, 0.0, 24.98], [3.85, 0.01, 27.34], [5.79, 1.12, 28.13], [5.83, 1.13, 30.5], [3.87, 2.1, 31.35], [3.85, 0.01, 7.07], [1.93, 3.33, 8.56], [3.85, 4.44, 9.32], [3.85, 4.44, 11.67], [1.93, 5.55, 12.45], [1.92, 5.54, 14.79], [1.92, 3.33, 15.58], [1.92, 3.33, 17.93], [3.84, 4.43, 18.71], [3.84, 4.43, 21.06], [1.92, 5.54, 21.85], [1.92, 5.54, 24.2], [1.92, 3.33, 24.98], [1.89, 3.32, 27.34], [3.83, 4.4, 28.12], [3.81, 4.35, 30.49], [1.91, 5.53, 31.19], [1.93, 3.33, 7.07], [3.54, 0.74, 46.71], [3.0, 2.33, 45.35], [3.55, 0.75, 43.89], [3.0, 2.34, 41.5], [3.55, 0.75, 40.1], [3.0, 2.34, 38.7], [3.55, 0.79, 36.32], [2.95, 2.38, 34.93], [3.6, 0.87, 33.54], [1.35, 2.64, 46.71], [0.81, 4.23, 45.35], [1.35, 2.65, 43.89], [0.8, 4.24, 41.5], [1.35, 2.65, 40.1], [0.8, 4.24, 38.7], [1.32, 2.66, 36.32], [0.79, 4.26, 34.96], [1.23, 2.67, 33.54], [-3.04, 6.44, 46.71], [0.26, 1.38, 45.35], [-3.04, 6.46, 43.89], [0.25, 1.39, 41.5], [-3.04, 6.45, 40.1], [0.25, 1.39, 38.7], [-3.02, 6.46, 36.32], [0.25, 1.36, 34.93], [-2.98, 6.38, 33.54], [-0.84, 4.54, 46.71], [-1.39, 6.13, 45.35], [-0.84, 4.55, 43.89], [-1.39, 6.14, 41.5], [-0.84, 4.55, 40.1], [-1.39, 6.14, 38.7], [-0.87, 4.56, 36.29], [-1.35, 6.18, 34.93], [-0.88, 4.64, 33.46], [6.29, 1.69, 46.71], [5.74, 3.28, 45.35], [6.29, 1.7, 43.89], [5.74, 3.29, 41.5], [6.29, 1.7, 40.1], [5.74, 3.29, 38.7], [6.29, 1.74, 36.29], [5.74, 3.3, 34.85], [6.35, 1.72, 33.45], [1.9, 5.49, 46.71], [5.19, 0.43, 45.35], [1.9, 5.5, 43.89], [5.19, 0.43, 41.5], [1.9, 5.5, 40.1], [5.19, 0.44, 38.7], [1.89, 5.52, 36.3], [5.19, 0.46, 34.95], [1.9, 5.52, 33.57], [4.09, 3.59, 46.71], [3.55, 5.18, 45.35], [4.1, 3.6, 43.89], [3.55, 5.19, 41.5], [4.09, 3.6, 40.1], [3.55, 5.19, 38.7], [4.11, 3.6, 36.29], [3.55, 5.19, 34.96], [4.06, 3.56, 33.46]], "largest_force_eV_per_A": 0.018}, "notes_on_the_results": {"warnings": ["Alone, the slab of Si has states deep in its gap, as a face that isn't fully reconstructed does. Its bare levels, the dipole and the work may therefore be far from a real surface's, and so may the line-up where the crystals hardly bond.", "The Fermi level has reached r²SCAN's own valence band, whose carriers hold it back, so the barriers are less sure. The edges are read just behind the relaxed atoms."]}, "run_times": ["structure search with the learned potential PET-MAD and D3 (131 atoms): 200 s on 16 vCPUs (AMD EPYC).", "r²SCAN+rVV10 potentials and edges of a bulk crystal in our DFT code (2 atoms): 5 s on 16 vCPUs (Intel Xeon).", "HSE06 band edges of a bulk crystal in our DFT code (2 atoms): 6 s on 16 vCPUs (Intel Xeon).", "r²SCAN+rVV10 relaxation of a slab in our DFT code, 3 runs (63 to 131 atoms): 75 to 578 s each on 16 vCPUs (AMD EPYC).", "r²SCAN+rVV10 single point of a slab in our DFT code, 3 runs (63 to 131 atoms): 83 to 361 s each on 16 vCPUs (AMD EPYC)."]}